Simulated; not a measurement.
{"series": "Adsorption of water and the alcohols, ROH, on hydroxylated wurtzite ZnO(0001), with 5.6 bridging OH per nm²", "what_changes": "the group R", "about": "These values are gathered from the members' own records, and the series may have further members that aren't given here. A pair of members is compared in the methods that have both. The methods disagree on it if two put it in opposite orders, each by more than any stated margin, and it's otherwise too close to tell if one is within that margin. Signs are counted likewise. A percentage is null where the mean size is within the margin. Agreement between methods doesn't show that they're right.", "quantities": [{"quantity": "adsorption energy, in eV", "methods_and_checks": ["Plane-wave PAW DFT, with one adsorbate in a periodic slab's cell. A learned potential proposed the poses, r²SCAN+rVV10 relaxed the best, and the other functionals took its lowest structure, which they relaxed again on metals and left as it was elsewhere, so another form may be lower in them. Each value is for the lowest structure found in which the adsorbate stays whole, counted from the clean slab and the free adsorbate, and is negative for binding. A member that reacted in every start, or in effect in its lowest structure, is missing. Reactions weren't searched for and no barrier was calculated, so a member with no remark on a lower product may be only metastable too. Members can also differ in their cell, as each one's coverage shows, and unlike surfaces in their slab's thickness and in how fully they're ended."], "members": [{"member": "H2O", "note": "0.9 per nm²; O bonded to the surface's Zn at 2.02 Å, hydrogen-bonded, with 4 Zn–O bonds of the slab opened; its class is unchecked against measurements", "r²SCAN+rVV10": -1.16, "rev-vdW-DF2": -1.1, "RPBE-D3": -1.22, "HSE06-D3": -1.19, "ωB97M-V": -1.05}, {"member": "MeOH", "note": "0.9 per nm²; O bonded to the surface's Zn at 2.04 Å, hydrogen-bonded, with 5 Zn–O bonds of the slab opened; its class is unchecked against measurements", "r²SCAN+rVV10": -1.31, "rev-vdW-DF2": -1.19, "RPBE-D3": -1.24, "HSE06-D3": -1.33, "ωB97M-V": -1.2}, {"member": "EtOH", "note": "0.9 per nm²; O bonded to the surface's Zn at 2.04 Å, hydrogen-bonded, with 4 Zn–O bonds of the slab opened; the search also met a lower product of a reaction, at -1.39 eV in r²SCAN+rVV10; its class is unchecked against measurements", "r²SCAN+rVV10": -1.24, "rev-vdW-DF2": -1.13, "RPBE-D3": -1.36, "HSE06-D3": -1.25, "ωB97M-V": -1.11}, {"member": "iPrOH", "note": "0.9 per nm²; O bonded to the surface's Zn at 2.02 Å, hydrogen-bonded, with 4 Zn–O bonds of the slab opened; the search also met a lower product of a reaction, at -1.48 eV in r²SCAN+rVV10; its class is unchecked against measurements", "r²SCAN+rVV10": -1.32, "rev-vdW-DF2": -1.11, "RPBE-D3": -1.18, "HSE06-D3": -1.32, "ωB97M-V": -1.2}], "agreement": {"margin": 0.05, "all methods": {"on_each_member's_sign": {"agree": 4, "disagree": 0}, "on_each_pair's_order": {"agree": 0, "disagree": 2, "too_close_to_tell": 4}}, "rev-vdW-DF2 against r²SCAN+rVV10": {"on_each_member's_sign": {"agree": 4, "disagree": 0}, "on_each_pair's_order": {"agree": 2, "disagree": 0, "too_close_to_tell": 4}, "mean_difference": 0.125, "mean_absolute_difference_as_percent_of_the_mean_size": 9.9, "mean_absolute_difference_in_changes_between_members_as_percent_of_their_mean_size": 83.6}, "RPBE-D3 against r²SCAN+rVV10": {"on_each_member's_sign": {"agree": 4, "disagree": 0}, "on_each_pair's_order": {"agree": 1, "disagree": 2, "too_close_to_tell": 3}, "mean_difference": 0.0075, "mean_absolute_difference_as_percent_of_the_mean_size": 7.8, "mean_absolute_difference_in_changes_between_members_as_percent_of_their_mean_size": 165.5}, "HSE06-D3 against r²SCAN+rVV10": {"on_each_member's_sign": {"agree": 4, "disagree": 0}, "on_each_pair's_order": {"agree": 5, "disagree": 0, "too_close_to_tell": 1}, "mean_difference": -0.015, "mean_absolute_difference_as_percent_of_the_mean_size": 1.2, "mean_absolute_difference_in_changes_between_members_as_percent_of_their_mean_size": 18.2}, "ωB97M-V against r²SCAN+rVV10": {"on_each_member's_sign": {"agree": 4, "disagree": 0}, "on_each_pair's_order": {"agree": 5, "disagree": 0, "too_close_to_tell": 1}, "mean_difference": 0.117, "mean_absolute_difference_as_percent_of_the_mean_size": 9.3, "mean_absolute_difference_in_changes_between_members_as_percent_of_their_mean_size": 12.7}}}]}